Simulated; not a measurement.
{"step": "Ta(CO)3* → Ta(CO)2* + CO*", "face": "ε-TaN(10-11)", "method": "r²SCAN+rVV10 single points in two plane-wave PAW programs, our DFT code and VASP 6.6.1 (at 600 eV, mostly on its GW or hard potentials, with real-space projectors and from a rough start in RPBE), on a saddle and the minima on its two sides, as rev-vdW-DF2 made them from a learned potential's path. They share the slab of 96 atoms, the k-mesh and the smearing. Both values are without spin, so that they can be compared. rev-vdW-DF2 found no moment at the saddle, though r²SCAN may have a lower, magnetic state. The minima needn't be the lowest states of the reactants and products, and a star marks what is adsorbed. This tests the programs, and says nothing of the functional's own error.", "bonded": {"before": "Ta to 2 N and 4 Ta; C to 1 Ta; C to 2 Ta (×2); O to 1 Ta; O to 2 Ta", "top": "Ta to 2 N and 4 Ta; C to 1 Ta; C to 2 Ta (×2); O to 1 Ta; O to 2 Ta", "after": "Ta to 2 N and 4 Ta; C to 3 Ta; C to 2 Ta (×2); O to 1 Ta; O to 2 Ta"}, "top_above_the_minimum_before_it_eV": {"our DFT code": 0.365, "VASP": 0.368, "difference": "0.003 eV, 0.8% of their mean size"}, "top_above_the_minimum_after_it_eV": {"our DFT code": 0.453, "VASP": 0.457, "difference": "0.004 eV, 0.9% of their mean size"}, "run_times": ["r²SCAN+rVV10 single point on a slab in our DFT code, with a search for lower electronic states, 3 runs (103 atoms): 199 to 717 s each on 16 vCPUs (AMD EPYC, Intel Xeon)."]}